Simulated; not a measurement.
{"reaction": "ZnCl2 + AlH3 → ZnHCl + AlH2Cl", "what": "Exchange of ligands in the gas: Cl on Zn changes places with H on the Al of AlH3.", "about": "One reaction of two uncharged molecules in the gas. The first is a precursor for atomic layer or chemical vapour deposition, a fragment of one or the product of its earlier exchanges, and the other a co-reactant, etchant, by-product or radical that it may meet. Such reactions run where doses overlap, and are only analogues of those on a surface. The reaction was listed by rule, so the same pair may react faster in another way, and its molecules may never have been made. Each is taken as a monomer, though some, such as BH3 and many of Al's, dimerise. Formulas show which atoms are joined, and no multiple bonds.", "method": {"program": "PySCF 2.15.1, in Gaussian basis sets with density fitting. Elements beyond Kr have scalar-relativistic core potentials, and lighter ones no relativity.", "search": "The learned potential OrbMol-v2 searched each molecule's shapes, conformers and spins. It sought the path from random guesses with the bonds half made, and by drawing the free molecules together, and followed each saddle down on both sides. Isomers of one complex are taken to interconvert freely.", "structures": "The lowest few forms of each molecule and the lowest path's saddles were relaxed in ωB97X-D3(BJ), in def2-TZVP with def2-SVP on C and H. So were that path's intermediates, and the reactants' complex and the deepest one where the potential binds them by over 34 kJ/mol, in one whole spin. That functional also gave the harmonic vibrations (by finite differences), the dipoles, the Mayer bond orders and the Hirshfeld charges, whose free atoms are spherical, spin-restricted Hartree–Fock ones.", "energies": "Single points on those structures in def2-TZVPD, with no counterpoise correction. ωB97M-V is the main method, and each molecule has the spin that is lowest in it. Open shells are unrestricted, and so is a singlet saddle, pair's complex or molecule with a partly filled d shell, where ωB97X-D3(BJ) finds that lower. Those states were tested for stability only in that functional, from which the others start. The d⁰ molecules of Cr, Ru and Os were tested too, unless a doubt says otherwise, but are taken as open shells only where all four functionals prefer that by 8 kJ/mol or more, since exact exchange favours it. Other singlet molecules are restricted and untested. r²SCAN has no exact exchange, and usually puts barriers too low. Spin–orbit coupling is left out, but for the levels of free O, OH and halogen atoms, which are from separate first-order PBE0 runs in our DFT code.", "CCSD(T)": "On restricted Hartree–Fock orbitals with a frozen core, in def2-TZVPP, plus MP2's change on going to def2-QZVPP. It isn't extrapolated to a complete basis. Transition metals' outer s and p shells, and the d shells of Ga to Br and In to I, are correlated in these valence bases with no counterpoise correction, which overbinds their saddles and complexes (by up to 26 kJ/mol, or 39%, in a few tests in MP2).", "thermal_terms": "Ideal gases at 1 bar, of rigid rotors with unscaled harmonic vibrations, each in one conformer. The entropy of modes under about 100 cm⁻¹ is damped by Grimme's formula. All the methods share these terms.", "rates": "Transition-state theory from the free reactants over each saddle, with Eckart's tunnelling. That is in series with their meeting, as hard spheres 5 Å across, and with the products' parting, by detailed balance with such a meeting (or for a single product, with its falling apart at kT/h). They're forward rates, in the limit of high pressure, with any complex in a steady state. An error of 10 kJ/mol changes one eightfold at 300 °C. The shared entropies' error can be tenfold too, and isn't in the spread."}, "known_errors": ["Against measurements on small molecules, ωB97M-V missed three of our five marks. Its reaction enthalpies are off by 7 kJ/mol on average (8%) in 27 cases with no transition metal, which passed, and by 20 (24%) in 14 with one, which missed. Its 16 rates of abstraction are off threefold on average, which passed. Its 12 other rates are off twentyfold, and their changes between like cases by 106%, which missed. The worst are its only two of transition metals: Ti(NMe2)4 with NH3 is ten million times too slow, for no known reason, and Fe(CO)4 with H2, which changes spin, 20,000 times too fast. Its 20 activation energies are off by 7 kJ/mol (42%), which missed. In that order CCSD(T), which lacks that Ti case, is off by 6%, 16%, elevenfold, eightfold and 21%. Four more cases have no calculated rate. Nearly all the rates are of silanes and germanes, and none is of Mo, W, Ru, Rh or Ir, nor of an exchange between centres, a silylation, an addition to an oxo or a transfer of O.", "In 47 random cases with a rate, most of them small, a separate search from other random starts gave one over ten times higher in 1 (2%), by 300,000 times, and over ten times lower in 2.", "DFT refines only the potential's lowest saddle for a stage, unless that fails. "], "molecules": {"ZnCl2": {"spin": "singlet", "reacting_bonds": ["Zn–Cl 2.08 Å, order 1.10"], "charges_e": ["Zn +0.56"], "dipole_D": 0.03, "symmetry_number": 2}, "AlH3": {"spin": "singlet", "reacting_bonds": ["Al–H 1.59 Å, order 0.95"], "charges_e": ["Al +0.49"], "dipole_D": 0.0, "symmetry_number": 6}, "ZnHCl": {"spin": "singlet", "reacting_bonds": ["Zn–H 1.52 Å, order 0.96"], "charges_e": ["Zn +0.45"], "dipole_D": 1.77, "symmetry_number": 1}, "AlH2Cl": {"spin": "singlet", "reacting_bonds": ["Al–Cl 2.10 Å, order 1.18"], "charges_e": ["Al +0.52"], "dipole_D": 1.3, "symmetry_number": 2}}, "reaction_enthalpy_at_298_K_kJ_mol": {"ωB97M-V": -54.8, "PW6B95-D3(BJ)": -52.2, "PBE0-D3(BJ)": -52.2, "r²SCAN-D4": -58.0, "CCSD(T)": -47.7, "range": "10.3 kJ/mol, 19% of their mean size", "signs": "agree"}, "of_which_zero_point_kJ_mol": 2.9, "reaction_entropy_at_298_K_J_mol_K": 16.2, "ωB97M-V_reaction_free_energy_at_1_bar_kJ_mol": {"100 °C": -61.1, "200 °C": -63.1, "300 °C": -65.2, "400 °C": -67.4}, "paths": [{"whole_spin": "singlet", "tries": 64, "path": "The lowest found. A lower one may exist.", "stages": [{"no_barrier": "On the potential the free reactants can fall together into the products' complex with no barrier. ωB97X-D3(BJ) single points at 25 places on that approach, from +0 to -148 kJ/mol over those molecules in their lowest spins, show none over 4 kJ/mol, though one between two of them wouldn't show, and that functional and basis tend to bind more than ωB97M-V does."}], "lowest_complexes_found": [{"what": "the products' complex", "enthalpy_over_the_free_reactants_at_298_K_kJ_mol": {"ωB97M-V": -163.3, "PW6B95-D3(BJ)": -165.8, "PBE0-D3(BJ)": -168.5, "r²SCAN-D4": -178.2, "range": "14.9 kJ/mol, 9% of their mean size", "signs": "agree"}, "entropy_at_298_K_J_mol_K": -118.1, "parting": ["Zn–Cl 3.96 Å, order 0.00", "Al–H 4.27 Å, order 0.02"], "forming": ["Zn–H 1.53 Å, order 0.97", "Al–Cl 2.10 Å, order 1.16"], "other_bonds_between_the_two": ["Zn–Al 2.73 Å, order 0.24", "Zn–H 1.69 Å, order 0.54", "Cl–Al 2.23 Å, order 0.73"], "charge_on_the_first_reactants_atoms_e": 0.04}]}], "rates": {"no_saddle": "The methods enter only by the reaction's free energy, so their agreement says nothing of the rate's error.", "°C": [100, 200, 300, 400], "log10_rate_constant_cm3_per_molecule_and_s": {"hard spheres": [-9.4, -9.3, -9.3, -9.2]}, "ωB97M-V_log10_chance_per_collision": [0.0, 0.0, 0.0, 0.0], "ωB97M-V_limited_at_300_°C_by": "the reactants' meeting, so this is only a ceiling, and the need to line up can make the real rate far lower"}, "run_times": ["search over shapes, conformers and spins, with the learned potential OrbMol-v2, 4 runs (3 to 4 atoms): 11 to 14 s each on 4 vCPUs (Intel Xeon).", "ωB97X-D3(BJ) relaxations and vibrations, and single points in four functionals, in PySCF, 4 runs (3 to 4 atoms): 15 to 63 s each on 4 vCPUs (AMD EPYC, Intel Xeon).", "search for a reaction's path, with the learned potential OrbMol-v2 (7 atoms): 117 s on 16 vCPUs (AMD EPYC).", "ωB97X-D3(BJ) single points along a path, in PySCF (7 atoms): 82 s on 8 vCPUs (AMD EPYC).", "ωB97X-D3(BJ) relaxation of a complex, its vibrations, and single points in four functionals, in PySCF (7 atoms): 124 s on 8 vCPUs (AMD EPYC).", "CCSD(T) in a triple-zeta basis, and MP2 in that and a quadruple-zeta one, in PySCF, 4 runs (3 to 4 atoms): 7 to 117 s each on 4 vCPUs (AMD EPYC, Intel Xeon)."]}